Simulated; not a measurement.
{"what": "One Ar atom of 50 eV hits bare monoclinic HfO₂(-111), at 55° from the normal, as an ion from a plasma would", "aimed_at": "point 2 of an evenly scattered sequence, travelling at 36° from the x axis", "series": "Other records change one of the energy, the projectile, the angle, the aim and the surface.", "method": "Born–Oppenheimer dynamics on r²SCAN forces from plane-wave PAW DFT in VASP, at a cutoff of 400 eV, with the PAW files O_GW_new, Hf_sv_GW and Ar_GW, the Γ point, Gaussian smearing of 0.08 eV and no dipole correction. Our script moved the atoms by velocity Verlet, with a varying time step. The slab was relaxed in r²SCAN, to forces of 0.03 eV/Å, and starts at rest, with no thermal or zero-point motion. The Ar arrives as a neutral atom with 50 eV far from the surface, and stands for an ion that has been neutralised on its way in. The atoms at the slab's back are on weak springs, with friction and a mass of at least 16 daltons, so that they take up the shock as a deep solid would. Atoms over 4.6 Å to the side of the first contact have a weaker friction, which takes up what would have spread sideways, unless the projectile has touched them or they're off their sites. Spin-polarised states are tried as atoms come loose. They're also tried every 70 steps while a bond is broken. If a trial's state is lower, and the atom or group that gains the moment is loose, that gets the difference back as motion, having been pulled back by too high a state. Otherwise the difference is lost. Whatever comes clear of the slab is taken out of the cell, and its energy is corrected for the rest of its way by calculating it and the slab apart. The run ends 60 fs after the last atom had 1 eV or was on its way out, or at a limit of time or steps. It goes on for up to 510 fs after the hardest collision while a halogen, or a projectile heavier than He, is driven in and most of the energy is potential, since it may then rebound. If a bond has changed, an atom other than H is over 2 Å from its place, or the slab has gained or lost an atom, it's then relaxed with its back held, which is a sudden quench.", "surface": "The slab was cut from the bulk crystal, with 3 trilayers, of which the lowest is held. Its back is bare and relaxed. For this impact it was thickened by 3.2 Å of its crystal. The cell is Hf₄₈O₉₆, over 131 Å², and 12.0 Å thick. Here only 27 atoms count as its back, and the rest are free.", "known_errors": "This is one trajectory, and no yield or mean. The first collision changes smoothly with the aim and the energy, but what leaves and what damage stays can change wholly with a shift of a few tenths of an Å, as a real surface's vibrations would bring. The surface is undamaged, where one under a plasma is soon disordered. The electrons stay in their ground state, so an ion's neutralisation energy and any heating of the electrons are left out. Along the part of its path that lies no more than 1 Å outside the slab, Lindhard and Scharff's formula puts the projectile's loss to them at 3.9 eV (8% of its energy), which is only a rough guide for so slow an atom, and ignores the slab's gap, which should lessen it. The usual cells' sizes and frictions were tested with the learned potential NEP89 and a ZBL repulsion, on 780 impacts of Ar at 25 to 75 eV on 13 surfaces, against cells of about 800 to 1,500 atoms, which for the amorphous ones were wider but no deeper. The projectile's fate was the same in 97%, and the energy that it kept differed by a mean 0.4% of the impact's. Where either cell lost an atom off its top, both lost as many in about 70%. The counts of broken bonds differed by 28% of their mean. This sort of impact hasn't been checked against measurements.", "depths": "Depths count down from the host's top, which is the highest atom of its own elements in the slab at rest, outside any loose molecule, and are negative above that. Bonds are judged by distance.", "first_atoms_near_the_line_of_flight_in_r²SCAN": [{"atom": "O", "depth_Å": 0.56, "off_the_line_by_Å": 1.49, "bonded_to": "3 Hf", "its_shortest_bond_Å": 2.11, "Bader_charge_e": -1.35}, {"atom": "Hf", "depth_Å": 0.9, "off_the_line_by_Å": 0.7, "bonded_to": "6 O", "its_shortest_bond_Å": 1.97, "Bader_charge_e": 2.62}, {"atom": "O", "depth_Å": 2.18, "off_the_line_by_Å": 1.6, "bonded_to": "4 Hf", "its_shortest_bond_Å": 2.11, "Bader_charge_e": -1.36}, {"atom": "O", "depth_Å": 0.44, "off_the_line_by_Å": 1.83, "bonded_to": "3 Hf", "its_shortest_bond_Å": 2.08, "Bader_charge_e": -1.32}], "outcome_in_r²SCAN": "The Ar is reflected, and keeps 16.94 eV (33.9% of its energy). Nothing else leaves within 338 fs. Once relaxed, atoms of the slab that have moved by over 1 Å: 2 O (the deepest began 1.0 Å beneath the host's top), of which 1 took a like atom's place. The furthest move is 5.60 Å. Bonds between its remaining atoms that are broken: 4 Hf–O. New ones: 4 Hf–O (2.01 to 2.38 Å).", "the_trajectory_in_r²SCAN": {"fs": 338, "steps": 180, "the_projectile's_greatest_depth_Å": 0.16, "its_closest_approaches_Å": {"Hf": 1.56, "O": 1.57}, "what_came_clear": [{"what": "Ar", "through": "the top", "clear_after_fs": 109, "kinetic_energy_far_away_eV": 16.94, "degrees_from_the_normal": 34, "turned_by_degrees": 122, "cost_of_the_rest_of_its_way_when_taken_out_eV": 0.02}], "greatest_kinetic_energy_of_one_of_the_slab's_atoms_eV": {"O": {"in_the_trajectory": 7.78, "from_a_head-on_collision_of_two_free_atoms": 40.84}, "Hf": {"in_the_trajectory": 9.54, "from_a_head-on_collision_of_two_free_atoms": 29.89}}, "where_the_energy_is_at_the_end_eV": {"the_motion_of_all_that_left": 16.94, "the_motion_of_all_that_stayed": 9.53, "potential_energy": 12.88, "taken_up_by_friction": 11.2, "lost_by_the_total's_error": -0.54}, "some_steps": {"columns": ["fs", "the projectile's depth, Å", "its kinetic energy, eV", "its nearest atom, Å", "the slab's kinetic energy, eV", "the potential energy, eV"], "rows": [[0.8, -3.55, 50.02, "O 3.87", 0.0, -0.02], [5.0, -3.17, 50.03, "O 3.50", 0.0, -0.03], [9.2, -2.8, 50.03, "O 3.22", 0.0, -0.02], [13.4, -2.43, 50.01, "O 3.05", 0.0, 0.0], [17.6, -2.05, 49.99, "O 3.02", 0.0, 0.03], [21.7, -1.68, 49.97, "O 2.87", 0.0, 0.06], [25.9, -1.31, 49.84, "O 2.77", 0.01, 0.18], [30.1, -0.95, 48.95, "O 2.38", 0.03, 1.05], [43.5, -0.02, 37.84, "Hf 1.97", 3.49, 8.64], [48.8, 0.15, 18.97, "Hf 1.57", 4.72, 26.49], [55.7, 0.02, 17.8, "O 1.57", 15.72, 16.43], [84.2, -1.79, 16.77, "O 2.65", 14.83, 18.03], [105.8, -3.4, 16.96, "O 3.62", 12.21, 19.47], [147.7, null, null, null, 12.33, 17.22], [314.3, null, null, null, 10.08, 13.08]]}}, "the_hardest_collision": {"about": "The step with the greatest force on the projectile, before anything had left. Its potential energy counts from the slab at rest and the projectile far away, and is a single point in each method on r²SCAN's structures.", "fs": 48.8, "depth_Å": 0.15, "nearest_atom": "Hf", "distance_Å": 1.57, "r²SCAN_force_eV_per_Å": 73.2, "the_projectile's_kinetic_energy_eV": 18.97, "potential_energy_eV": {"r²SCAN": 26.49, "r²SCAN+rVV10": 26.27, "PBEsol": 25.34, "RPBE": 27.38}, "the_methods'_spread": "2.04 eV, which is 4% of the impact's energy"}, "afterwards": {"about": "The slab was relaxed in r²SCAN to forces of 0.06 eV/Å, which can leave a few tenths of an eV of strain. The lasting energy is that of this slab, and of each atom or group that was taken out, relaxed and at rest, over the untouched slab's and the free projectile's. The other methods' are single points on r²SCAN's structures. Each atom's places are those of its periodic image that began nearest the first contact, which needn't be the one that was pushed.", "lasting_energy_eV (negative is downhill)": {"r²SCAN": 2.44, "r²SCAN+rVV10": 2.5, "PBEsol": 2.26, "RPBE": 2.02}, "methods_on_its_sign": "they agree", "starting_places_with_no_like_atom_within_1_Å": "1 O", "the_furthest_moves_of_over_1_Å": ["O from 3.09 4.24 -0.44 to 2.47 9.78 0.01", "O from 5.52 4.03 -0.96 to 3.44 4.12 -0.56"]}, "starting_structure": {"about": "36 atoms at and beneath the first contact, relaxed in r²SCAN. All places are in Cartesian Å, with x and y from the aim, and z from the host's top. The line of flight crosses x = y = 0 at z = 2.00.", "cell": [[11.87, 0.0, 0.0], [-4.945, 11.033, 0.0], [0.0, 0.0, 26.0]], "r²SCAN_gap_on_these_k-points_eV": 4.42, "atoms": ["O -0.51 -2.20 0.00", "O 0.15 5.15 0.00", "O -3.18 0.56 -0.44", "O 2.43 -3.12 -0.44", "O 3.09 4.24 -0.44", "O 3.02 0.48 -0.56", "O -2.59 4.16 -0.56", "O -3.25 -3.20 -0.56", "Hf -2.03 -1.33 -0.90", "Hf 4.23 2.35 -0.90", "O -0.75 0.35 -0.96", "O 0.04 2.67 -1.17", "O -0.62 -4.68 -1.17", "Hf -1.98 2.09 -1.18", "Hf 3.62 -1.58 -1.18", "Hf 0.58 -3.01 -1.43", "Hf 1.24 4.34 -1.43", "Hf 1.16 0.88 -1.48", "O 1.58 -1.12 -1.97", "O -4.02 2.55 -1.97", "O 2.39 2.46 -2.18", "O -3.88 -1.22 -2.18", "O -1.11 -2.08 -2.50", "O -1.93 1.74 -3.14", "O 3.68 -1.94 -3.14", "O 0.78 0.81 -3.54", "O 0.91 -2.97 -3.76", "O 1.57 4.38 -3.76", "Hf 1.93 -1.05 -4.08", "O 3.20 0.56 -4.22", "Hf 2.08 2.40 -4.30", "Hf -1.12 -2.53 -4.49", "O -2.25 -0.71 -4.62", "Hf -0.98 0.87 -4.77", "O 0.01 2.82 -5.07", "O 0.17 -0.96 -5.28"]}, "run_times": ["r²SCAN relaxation in VASP (144 atoms): 2,528 s on 32 vCPUs (Intel Xeon).", "single points of a free atom or molecule in VASP, in several spin states (r²SCAN) (1 atoms): 32 s on 16 vCPUs (AMD EPYC).", "a leg of a r²SCAN trajectory in VASP, 3 runs (145 atoms): 2,914 to 7,360 s each on 32 vCPUs (AMD EPYC, Intel Xeon).", "r²SCAN relaxation in VASP, after an impact (144 atoms): 3,215 s on 32 vCPUs (AMD EPYC).", "single points in VASP (r²SCAN, r²SCAN+rVV10, PBEsol, RPBE), 3 runs (144 to 145 atoms): 402 to 798 s each on 32 vCPUs (AMD EPYC, Intel Xeon).", "single points of a free atom or molecule in VASP, in several spin states (r²SCAN, r²SCAN+rVV10, PBEsol, RPBE) (1 atoms): 54 s on 16 vCPUs (AMD EPYC).", "r²SCAN single point in VASP, with Bader's charges by critic2 (144 atoms): 340 s on 32 vCPUs (Intel Xeon)."]}